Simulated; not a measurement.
{"property": "local vibrational modes of a defect", "host": "β-Ga₂O₃", "formula": "Ga2O3", "defect": "Li on a site of Ga", "symbol": "Li_Ga", "charge": "+1", "space_group_of_the_host": "C2/m", "series": ["Local modes of an atom on a site of Ga in β-Ga₂O₃", "Local modes of Li_Ga in β-Ga₂O₃, by charge", "Local modes of Li_Ga(+1) across hosts"], "method": "Every value is calculated by DFT, and not measured, in the plane-wave PAW program VASP 6.6.1, and is in the meta-GGA r²SCAN unless it's under another method's name. The cell has 80 sites, on the lattice of r²SCAN in our DFT code, with one mean-value k-point, a cutoff of 500 eV and the PAW files Ga_d_GW, Li_sv_GW and O_GW_new. Its charge has a uniform background, and its forces no correction for that. Each run began with a rough one in PBEsol, from neutral atoms, whose mismatch in charge can set off a BRMIX warning there. The form and spin that it starts from were the lowest at this charge in HSE06, in a search of many sites, shapes and spins in our DFT code, on an earlier build, in which this charge is stable for some Fermi levels. That leaves out states whose carrier spreads into the host's bands. Such a search misses a lower form in about 4% of cases. r²SCAN relaxed that start, and moved the light atom (Li#1) by ±0.02 Å along three axes. The other force constants began as the perfect supercell's in r²SCAN, with guessed springs for new bonds. Those that a local mode needs were then calculated, by further moves along it, until at least 95% of it lay along calculated moves. That analysis is by our own code. To compare methods, the screened hybrid HSE06 and the GGAs PBEsol and RPBE were each set to relax the defect in that cell, and to move one light atom there along its stiffest axis. All keep that one lattice. Each method's own would change its values. There is no dispersion term, spin–orbit coupling, temperature or zero-point expansion of the lattice.", "lab_check": "For modes of heavier atoms, r²SCAN passed a check against 45 measured lines in semiconductors, with none in an oxide. It found no mode for one. Its harmonic values of the rest were 2.0% off on average and 9% at worst, and its changes between defects in one host were 8% off, with the right sign in 269 of the 270 that were over 3%. HSE06 was about 2% off, and PBEsol and RPBE 3 to 4% too low. Over both H and heavier atoms, 45 isotope shifts were 4.6% off. Most of the measured lines were read in abstracts, reviews and tables, and no mode in a gap of the host's bands was among them.", "known_error": "In 95 defects in oxides, nitrides and other crystals with wide gaps, a cell of about twice this size changed local modes by 0.5% on average and 2.6% at most, but for one that relaxed otherwise. A 2×2×2 k-mesh changed those of about 120 defects by 0.2% on average and 3% at most. Harder PAW files at 950 eV changed 115 defects' modes by 0.5% on average and 7% at most. Moving every atom changed three defects' by at most 0.2%. A mode near a band's edge can count as local in one cell and not in another, and one can be missed if it's weakly localised, above all in a gap, or if it lies mostly on a displaced neighbour. Under 1,000 cm⁻¹ HSE06's values, which come from its forces, are now and then rough. ", "definitions": "A local mode here lies outside the perfect crystal's phonon bands (over 1% above their top, or in a gap and 2.5% clear of them), and has at least 30% of its kinetic energy on the light atoms and their neighbours. The defect's other atoms may have modes of their own, which are given apart, and only where they were calculated and lie over 2% above the bands. The point group is that of the atoms within about 3 Å of the defect, to 0.05 Å. Modes that it makes degenerate are given as one, at their mean, since the cell's shape and its k-points can split them, and can lower the point group too. Wavenumbers are harmonic unless they're called anharmonic, and are for each element's commonest isotope. Whether a mode shows in infrared absorption or Raman scattering isn't calculated. A light atom's force constants and own wavenumbers are with every other atom held, along its three principal axes, and aren't lines of a spectrum. Its quartiles are those of the wavenumbers among which its kinetic energy along that axis is shared once all atoms move. Inside the host's bands these are rough, since they rest mostly on the perfect crystal's force constants, and are no sharp lines. A small v is a vacancy.", "notes": ["In the search another spin lay within about 0.1 eV, so its spin is undecided."], "structure_in_r²SCAN": {"shape": "One Li lies on a 4-fold site of Ga, with 4 O at 1.83 to 1.92 Å.", "point_group": "Cs", "atoms_Å": {"Li#1": "0.000 0.000 0.000", "O#2": "1.336 0.005 -1.249", "O#3": "-1.094 1.529 -0.278", "O#4": "-1.097 -1.529 -0.276", "O#5": "0.299 -0.002 1.901", "O#6": "-0.546 -1.521 -2.705", "O#7": "-0.541 1.533 -2.709"}, "largest_force_left_eV/Å": 0.008}, "electrons_in_r²SCAN": {"net_spin_μB": 3, "moments_in_the_atoms'_spheres_μB": {"O#3": 0.62, "O#4": 0.62, "O#5": 0.73, "O#6": 0.19, "O#7": 0.18}, "least_gap_within_one_spin_at_the_k_point_eV": 0.71, "energies_of_other_net_spins_above_it_unrelaxed_eV": {"1 μB": 0.01, "5 μB": 4.05}}, "top_of_the_host's_phonon_bands_in_r²SCAN": "809 cm⁻¹, from the force constants of a perfect cell of 170 sites. Those lack the long-range field of the longest longitudinal optical waves, which may lie higher, or in a gap. Without that field a gap among the optical bands can also close, and a mode in it then isn't listed.", "local_modes": "In r²SCAN none was found about Li#1, whose motion is shared among the host's own modes, or only weakly localised.", "light_atoms_in_r²SCAN": [{"atom": "Li#1", "neighbours_Å": {"O#2": 1.829, "O#3": 1.901, "O#4": 1.901, "O#5": 1.925}, "principal_axes": [{"axis": "0.64 0.02 -0.77", "force_constant_eV/Å²": 7.99, "own_wavenumber_cm⁻¹": 556, "quartiles_cm⁻¹": [420, 610, 640]}, {"axis": "0.02 -1.00 -0.01", "force_constant_eV/Å²": 6.58, "own_wavenumber_cm⁻¹": 505, "quartiles_cm⁻¹": [420, 530, 590]}, {"axis": "0.77 0.01 0.64", "force_constant_eV/Å²": 4.85, "own_wavenumber_cm⁻¹": 434, "quartiles_cm⁻¹": [340, 410, 530]}]}], "own_wavenumber_of_Li#1_along_its_stiffest_axis": {"by_method_cm⁻¹": {"r²SCAN": 556, "HSE06": 566, "PBEsol": 494, "RPBE": 543}, "methods'_range_as_%_of_their_mean": 13.2}, "bonds_by_method_Å": {"mean from Li#1 to O#2, O#3 and O#4": {"r²SCAN": 1.877, "HSE06": 1.878, "PBEsol": 1.893, "RPBE": 1.869}}, "host_crystal": {"primitive_cell_Å": ["0.0000 3.0398 0.0000", "-1.3888 0.0000 5.6410", "6.1283 -1.5199 0.0022"], "supercell_matrices": {"80 sites": [[-1, 1, -1], [2, 0, -1], [-3, -1, -1]]}}, "run_times": ["r²SCAN relaxation, force constants and local modes, in VASP, in the small cell (80 atoms): 2,457 s on 16 vCPUs (AMD EPYC).", "HSE06 relaxation and displacements, in VASP, in the small cell (80 atoms): 4,240 s on 32 vCPUs (AMD EPYC).", "PBEsol relaxation and displacements, in VASP, in the small cell (80 atoms): 1,535 s on 16 vCPUs (AMD EPYC).", "RPBE relaxation and displacements, in VASP, in the small cell (80 atoms): 839 s on 16 vCPUs (Intel Xeon).", "r²SCAN single point at another spin, in VASP, in the small cell, 2 runs (80 atoms): 355 to 380 s each on 16 vCPUs (AMD EPYC, Intel Xeon)."]}